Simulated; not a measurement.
{"formula": "Fr2VSeS2", "space_group": "C2/m", "property": "magnetic ground state among collinear orders", "method": {"name": "r²SCAN+rVV10", "program": "dft", "known_error": "On insulators without a U in our tests, it told rightly whether a magnet has a net moment or is an antiferromagnet in 124 of 135, missed measured ordered moments by 0.4 μB on average, and gave an order to 9 of 22 that really have none."}, "notes": ["The values leave out spin–orbit coupling.", "Nearly all the compounds of Fr from which the hull is built are copies of like elements' compounds, so a missing competing phase is likelier than usual."], "caution": "Some of these results are doubtful; see the notes after them.", "values": {"magnetic_order": "none", "kind_of_order_is_decided_in_this_method": true, "net_moment_μB_per_formula_unit": 0.0, "list_of_orders": [{"order": "no moments", "energy_meV_per_magnetic_atom": 0}, {"order": "parallel spins (0.9 μB on V)", "energy_meV_per_magnetic_atom": 188}]}, "structure": {"cell": {"a": 14.035, "b": 7.369, "c": 10.161, "beta": 125.86}, "sites": [["Fr", "4i", 0.073, 0, 0.3528], ["Fr", "4i", 0.2814, 0, 0.174], ["V", "4i", 0.3995, 0, 0.8432], ["Se", "4i", 0.3972, 0, 0.617], ["S", "4g", 0, 0.2612, 0], ["S", "4i", 0.225, 0, 0.782]], "relaxed_in": "r²SCAN+rVV10", "starting_structure": "a guess, made by putting other elements into another crystal's structure, with its cell estimated from like compounds, by learned potentials and a fit to DFT's volumes"}, "ground_state": {"method": "r²SCAN+rVV10", "program": "dft", "energy_above_hull_meV_per_atom": 4}, "notes_on_the_results": {"notes": ["By their coarse meshes of k-points, the list's energies can be several meV off.", "This is the lowest state found from three collinear starts. The list's distances and energies, per V, are from rougher runs with fewer k-points, on the structure relaxed from parallel spins. In the list, the state at +188 is a metal.", "At its size, the gap in r²SCAN+rVV10 is typically 20 to 40% too narrow, by our tests, and can be under half the real one."]}}